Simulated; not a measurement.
{"property": "migration barrier, by several methods", "host": "AlAs", "host_structure": "zinc-blende", "defect": "interstitial Ag", "charge": 1, "unpaired_electrons": 0, "definition": "The highest point of the lowest path that was found on which the guest can travel without end in at least one direction, counted from the defect's lowest form (a form is a relaxed local minimum), at a fixed charge and spin. As for diffusion in equilibrium, the path needn't pass through that form, though a guest that starts there has to get out of it first. The guest may take a host atom's site while that atom stays beside it (within 3.3 Å for the lowest form, unless the path has a lower one, and about 4.7 Å on the way, or 0.3 Å more in the larger cell). It leaves out the energy to form the defect, and any trapping at others. That path is r²SCAN's, for travel in all three dimensions. A rough first look in r²SCAN tried the charges +2, +1 and 0, and set aside +2, for which it had no lowest form that held its carriers. This one was taken as the lowest of the rest over part of the gap. It needn't be the stable one at a given Fermi level.", "in_every_method": "The structures are r²SCAN's, in fixed supercells on the host's r²SCAN lattice, and the other methods' values are at those. A method shares the doubts of those that it builds on. There is no zero-point, thermal or spin–orbit term, and the two functionals have no added dispersion term. The values are for supercells with no spin polarisation, and a state with opposite moments on two parts of the defect can be lower. A charged cell has a uniform background, and no correction, which would nearly cancel in a barrier.", "check_against_measurements": "The measured barriers were of guests and vacancies, mostly in silicon, all under 2.1 eV, and none of a halogen. RPA+ and CCSD(T) came no nearer than r²SCAN. The search can miss a lower form or path, which no later method would mend, and a measured barrier can include trapping or be along a harder direction.", "methods": [{"method": "r²SCAN", "program": "dft", "how": "Plane-wave PAW DFT, on the host's r²SCAN lattice, with the supercell fixed and all atoms free. Forms were relaxed from many starts and joined by climbing-image elastic bands, in r²SCAN at 420 eV, in 64 sites with 2×2×2 k-points. The search then went on from its low forms and hops in 216 sites with one mean-value k-point. In all it took 46 relaxations and 10 bands in r²SCAN. r²SCAN's barrier is from single points on the deciding structures, at 520 eV with 2×2×2 k-points. Those runs were made earlier, and aren't among the times below.", "known_error": "It missed 20 measured barriers in covalent semiconductors by 0.11 eV on average (at worst 0.75 too low).", "barrier_eV": 0.3}, {"method": "HSE06", "program": "dft", "how": "r²SCAN's value, plus the change from r²SCAN to HSE06 in self-consistent single points, in 64 sites at 520 eV with 2×2×2 k-points.", "known_error": "It missed 20 measured barriers in covalent semiconductors by 0.14 eV on average (at worst 0.76 too low).", "barrier_eV": 0.34}, {"method": "RPA+ on r²SCAN's orbitals", "program": "dft", "how": "r²SCAN's value, plus the change from r²SCAN to exact exchange with random-phase correlation and a local short-range correction, evaluated once on r²SCAN's orbitals. That is for the whole cell of 64 sites at 500 eV, without the cores' correlation, at the one k-point (½, ½, 0).", "known_error": "It missed 19 measured barriers in covalent semiconductors by 0.11 eV on average (at worst 0.78 too low). Another k-point moved its change by up to 0.24 eV in a test with a small gap, and by 0.03 or less in four others.", "barrier_eV": 0.3, "each_run_with_its_scf": ["17.1 minutes on 32 vCPUs, with 19 GiB", "19.0 minutes on 32 vCPUs, with 19 GiB"]}, {"method": "RPA+ on HSE06's orbitals", "program": "dft", "how": "HSE06's value, plus the change from HSE06 to exact exchange with random-phase correlation and a local short-range correction, evaluated once on HSE06's orbitals. That is for the whole cell of 64 sites at 500 eV, without the cores' correlation, at the one k-point (½, ½, 0).", "known_error": "It missed 20 measured barriers in covalent semiconductors by 0.11 eV on average (at worst 0.77 too low). Other k-points moved its change by up to 0.05 eV in five hops in Si and Ge.", "barrier_eV": 0.3, "each_run_with_its_scf": ["21.2 minutes on 32 vCPUs, with 26 GiB", "18.0 minutes on 32 vCPUs, with 26 GiB"]}, {"method": "CCSD(T) embedded in RPA+", "program": "dft", "how": "The value in RPA+ on HSE06's orbitals, plus the change when coupled cluster with singles, doubles and perturbative triples replaces it for a region around the defect, in the same cell and at the same k-point. It keeps about 8 to 11 virtual natural orbitals for each occupied one, with an MP2 correction for more. The rest of the crystal stays in RPA+.", "known_error": "It missed 20 measured barriers in covalent semiconductors by 0.11 eV on average (at worst 0.73 too low). A larger region or more virtual orbitals moved it by up to 0.03 eV in five simple closed-shell hops.", "why_null": "It wasn't run, since a region of whole shells, with all the nearest neighbours of the atoms that change, would have over about 48 occupied orbitals, the limit that was set for these machines' memory.", "barrier_eV": null}], "structures": {"about": "r²SCAN's places in the smaller cell, in Å, of the atoms near the change, at the minimum and then at the saddle, where like atoms are paired by nearness. The saddle needn't lie beside the minimum, so the arrows needn't show a single hop, and an atom's periodic image may be nearer to the guest than the place that is shown.", "unit_cell_ang": [[5.678, 0.0, 0.0], [0.0, 5.678, 0.0], [0.0, 0.0, 5.678]], "supercell_ang": [[0.0, -11.356, 0.0], [-11.356, 0.0, 0.0], [0.0, 0.0, -11.356]], "atoms": ["Ag 0.00 0.00 0.00 → 0.75 0.75 0.74", "As 0.00 2.87 0.00 → -0.06 2.99 -0.06", "As 2.87 0.00 0.00 → 2.99 -0.06 -0.06", "As 0.00 0.00 2.87 → -0.06 -0.06 2.99", "Al -1.51 1.50 1.50 → -1.58 1.49 1.49", "Al 1.51 1.50 -1.51 → 1.49 1.49 -1.58", "Al 1.51 -1.51 1.50 → 1.49 -1.58 1.49", "Al -1.50 -1.51 -1.51 → -1.39 -1.39 -1.39", "As -2.87 0.00 0.00 → -2.85 0.01 0.01", "As 0.00 0.00 -2.87 → 0.01 0.01 -2.85", "As 0.00 -2.87 0.00 → 0.01 -2.85 0.01"]}, "run_times": ["r²SCAN single point, in the DFT code, 2 runs (65 atoms): 22 to 24 s each on 16 vCPUs (AMD EPYC).", "HSE06 single point, in the DFT code, 2 runs (65 atoms): 138 to 157 s each on 16 vCPUs (AMD EPYC).", "RPA+ single point on r²SCAN's orbitals, in the DFT code, 2 runs (65 atoms): 1,027 to 1,143 s each on 32 vCPUs (AMD EPYC).", "RPA+ single point on HSE06's orbitals, in the DFT code, 2 runs (65 atoms): 1,079 to 1,276 s each on 32 vCPUs (AMD EPYC)."]}